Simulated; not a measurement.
{"formula": "MgZn13", "space_group": "Fm-3c", "property": "plasma frequency and Fermi velocity", "method": {"name": "r²SCAN", "program": "The DFT code and BoltzTraP2 26.3.1", "known_error": "In our tests on 28 metals, its plasma frequencies missed the measured ones by 13% in the median and were mostly too high, most of all in the magnets Fe and FeSn, at 1.7 and 2.6 times the measured."}, "notes": ["BoltzTraP2 interpolated the bands from 328 irreducible k-points. The sums over the Fermi surface are at 300 K, without spin–orbit coupling. The plasma frequency is Drude's, unscreened. All electrons are taken to have one mean free path λ, which isn't calculated. Correlations that make electrons heavier are left out."], "structure": {"cell": {"a": 12.011}, "sites": [["Mg", "8a", 0.25, 0.25, 0.25], ["Zn", "8b", 0, 0, 0], ["Zn", "96i", 0, 0.1197, 0.1805]], "relaxed_in": "r²SCAN", "starting_structure": "a guess, made by putting other elements into another crystal's structure, and relaxing or resizing it with learned potentials"}, "values": {"plasma_frequency_eV": 4.76, "rms_fermi_velocity_1e5_m_per_s": 10.2, "resistivity_times_mean_free_path_1e-16_ohm_m2": 23.3}, "ground_state": {"method": "r²SCAN", "program": "dft", "energy_above_hull_meV_per_atom": 29, "magnetic_order": "none"}, "notes_on_the_results": {"notes": ["On their own k-mesh, these sums have 0.13 states per eV and atom at the Fermi level."]}, "run_times": {"this_property": ["r²SCAN single point with band energies, 9 runs (28 atoms, 5×5×5 k-mesh): from 11 s (bands at 16 k-points) to 2.0 min (bands at 328 k-points) on 16 vCPUs (Intel Xeon), summing to 8.8 min.", "BoltzTraP2, band interpolation and Boltzmann transport, 5 runs (28 atoms, 6 bands): from 9 s (16 irreducible k-points) to 11 s (328 irreducible k-points) on 4 vCPUs (AMD EPYC), summing to 50 s.", "Together these used 2.4 vCPU-hours."]}}